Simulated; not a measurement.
{"formula": "RaZrO3", "space_group": "Pm-3m", "property": "orbital make-up of the electronic states", "method": {"name": "r²SCAN, with Löwdin's projections of the states", "program": "our DFT code", "known_error": "In our tests on 61 crystals, our DFT code and VASP agreed within 0.05 eV on a centre and 1 point on a share nine times in ten, but another choice of orbitals often changes a share by 10 to 60% of itself, and typically moves a centre by 0.1 eV, or by 0.3 for an early metal's d and 0.7 for a metal's p."}, "notes": ["Our DFT code projects the states on free atoms' orbitals, made orthogonal by Löwdin's method, and our own script averages over energy, so counts and shares are approximate.", "A shell's centre is the mean energy of the middle 80% of its filled states, over all its element's atoms, and its marks are the means around their 10% and 90% points. Its count includes its share of the bonds, so a formally empty shell has one too.", "What a shell has below the lowest energy that is counted, as in the 2s bands of N, O and F, is left out, so its count can be short.", "Energies are from the valence-band top, and states are counted down to −12 eV. A shell may have gaps between its marks, so its centre is a mean and needn't be a level. Weight in a distant band can pull a mark far out, and the centre too.", "The shares of the highest filled and the lowest empty state are means over any states that are degenerate with them. Those within 0.3 eV can differ, since a flatter band nearby can outweigh that state.", "The rest of the states lies in shells that aren't named, such as most elements' outer s, or in no orbital, as between the atoms. Most metals' empty p shells aren't projected on, so their neighbours' counts and shares take in part of that weight.", "The empty d shell of Ra is projected on for the shares, and not for the counts.", "The d shell of Ra is wide enough to take in part of the neighbours' states, so its weight in the filled states can be too high.", "The values leave out spin–orbit coupling.", "The remaining notes are on the crystal's structure and ground state.", "Nearly all the compounds of Ra from which the hull is built are copies of like elements' compounds, so a missing competing phase is likelier than usual.", "The gap in r²SCAN is typically 20 to 30% too narrow, by our tests."], "values": {"filled_shells": {"Zr 4d": {"electrons_per_atom": 1.8, "centre_eV": -2.55, "lower_mark_eV": -4.6, "upper_mark_eV": -1.5}, "O 2p": {"electrons_per_atom": 5.1, "centre_eV": -1.55, "lower_mark_eV": -3.2, "upper_mark_eV": -0.4}}, "shares_within_0.3_eV_of_the_valence_band_top_percent": {"O 2p": 96, "Ra 6d": 1, "the rest": 2}, "shares_within_0.3_eV_of_the_conduction_band_bottom_percent": {"Zr 4d": 90, "Ra 6d": 7, "O 2p": 2, "the rest": 1}, "shares_of_the_highest_filled_state_percent": {"O 2p": 99, "the rest": 1}, "shares_of_the_lowest_empty_state_percent": {"Zr 4d": 90, "Ra 6d": 10}}, "structure": {"cell": {"a": 4.245}, "sites": [["Ra", "1a", 0, 0, 0], ["Zr", "1b", 0.5, 0.5, 0.5], ["O", "3c", 0, 0.5, 0.5]], "relaxed_in": "r²SCAN", "starting_structure": "a guess, made by putting other elements into another crystal's structure, with its cell estimated from like compounds, by learned potentials and a fit to DFT's volumes"}, "ground_state": {"method": "r²SCAN", "program": "our DFT code", "energy_above_hull_meV_per_atom": 0, "magnetic_order": "none"}, "run_times": {"this_property": ["Our DFT code, r²SCAN single point with density of states, 2 runs (5 atoms, 6×6×6 k-mesh, 13×13×13 k-mesh for the density of states): 11 s each on 4 vCPUs (Intel Xeon).", "Of these, the runs added for the analysis of the shells (methods run: r²SCAN) used 44 vCPU-seconds.", "Of these, the runs added for the analysis of the band edges (methods run: r²SCAN) used 44 vCPU-seconds.", "A calculation may also rest on runs that weren't added for it."]}}